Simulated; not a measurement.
{"property": "segregation of a dopant, solute or vacancy to a planar fault", "host": "Cu", "host_structure": "fcc", "fault": "top of the slip by 1/6[1 1 -2] on (1 1 1)", "guest": "Os on a site of Cu", "series": ["Guests on sites of Cu at the top of the slip by 1/6[1 1 -2] on (1 1 1) in fcc Cu"], "definition": "A segregation energy is that of the cell with the guest at a site, less that with it at the reference, 11.4 Å from the fault's middle. A negative one means that the fault binds the guest. The crystal has slipped by 0.53 of the vector, where its energy is highest, so a negative one lowers the barrier to slip.", "method": "r²SCAN, with plane waves and PAW, in a fixed periodic cell of 132 sites, in which the faults lie 23 Å apart and the guest 8.8 Å from its images. The learned potential PET-MAD, which knows no charge, relaxed 15 starts, with the guest or its neighbours pushed off each site. r²SCAN relaxed every atom, from each ideal site, keeping each start's symmetry, with each atomic plane's centre held sideways. The plane waves faded out smoothly about a cutoff of 540 eV, with Gaussian smearing of 0.2 eV, and energies are taken to zero width. It was relaxed on 4×4×1 k-points, and its energy is on 7×7×2. The DFT code's search for lower electronic states ran on each final structure, on the coarser mesh, and included magnetic ones. PBEsol and RPBE repeated the main sites as single points on r²SCAN's structures, at 360 and 360 eV. The structures were scaled by 0.997 for PBEsol and 1.027 for RPBE, which brings the pure host to that functional's own volume. There is no spin–orbit coupling, and no vibration or temperature. Neighbours are listed out to 3.08 Å, or to 1.22 times the nearest one's distance if that is more.", "known_errors": "These segregation energies haven't been checked against measurements. Wider or longer cells, or denser k-meshes, moved the energies of ten substitutional solutes in nonmagnetic elemental metals by 0.005 eV (5%) on average, and at most by 0.02. Larger cells weren't tried in compounds. A search with three times the starts and no symmetry changed one of 13 cases drawn at random, none of them an interstitial, by over 0.01 eV. That was Ni in TiN, by 0.06, which can leave its site in several directions. A metal's expansion is an estimate, corrected by the finer mesh's stress and a guessed stiffness, and can differ by 0.05 Å from its relaxed structure's.", "segregation_energy_on_the_site_nearest_the_fault's_middle_eV": {"r2SCAN": 0.029, "PBEsol": 0.028, "RPBE": 0.045}, "agreement": "The methods agree on the sign. They span 0.017, or 50% of their mean size.", "lowest_site_near_the_fault": {"height_ang": -5.19, "segregation_energy_eV": {"r2SCAN": -0.011, "PBEsol": -0.01, "RPBE": -0.007}}, "sites": [{"height_ang": -1.06, "segregation_energy_eV": {"r2SCAN": 0.029, "PBEsol": 0.028, "RPBE": 0.045}, "r2SCAN": {"without_the_guest": {"neighbours_ang": "2 Cu at 2.471, 9 Cu at 2.529, 1 Cu at 3.018, 1 Cu at 3.081", "bader_charge_e": 0.0}, "neighbours_ang": "2 Cu at 2.506, 2 Cu at 2.547, 2 Cu at 2.558, 2 Cu at 2.566, 3 Cu at 2.575, 1 Cu at 2.969, 1 Cu at 3.020", "move_off_the_site_ang": 0.04, "bader_charge_e": -0.42, "segregation_on_the_coarser_mesh_eV": 0.027}}, {"height_ang": -3.13, "segregation_energy_eV": {"r2SCAN": 0.001, "PBEsol": 0.0, "RPBE": 0.005}, "r2SCAN": {"without_the_guest": {"neighbours_ang": "12 Cu at 2.529", "bader_charge_e": 0.0}, "neighbours_ang": "6 Cu at 2.553, 6 Cu at 2.559", "move_off_the_site_ang": 0.0, "bader_charge_e": -0.42, "segregation_on_the_coarser_mesh_eV": 0.003}}, {"height_ang": -5.19, "segregation_energy_eV": {"r2SCAN": -0.011, "PBEsol": -0.01, "RPBE": -0.007}, "r2SCAN": {"without_the_guest": {"neighbours_ang": "12 Cu at 2.528", "bader_charge_e": 0.0}, "neighbours_ang": "12 Cu at 2.556", "move_off_the_site_ang": 0.0, "bader_charge_e": -0.42, "segregation_on_the_coarser_mesh_eV": -0.009}}, {"height_ang": -9.32, "segregation_energy_eV": {"r2SCAN": -0.001}, "r2SCAN": {"without_the_guest": {"neighbours_ang": "12 Cu at 2.528", "bader_charge_e": 0.0}, "neighbours_ang": "12 Cu at 2.556", "move_off_the_site_ang": 0.0, "bader_charge_e": -0.42, "segregation_on_the_coarser_mesh_eV": -0.003}}, {"height_ang": -11.39, "role": "the reference", "stands_at_eV": 0.0, "r2SCAN": {"without_the_guest": {"neighbours_ang": "12 Cu at 2.528", "bader_charge_e": 0.0}, "neighbours_ang": "12 Cu at 2.556", "move_off_the_site_ang": 0.0, "bader_charge_e": -0.42}}], "change_in_the_fault's_energy_for_each_percent_of_those_sites_mJ_per_m2": {"about": "It's an estimate for dilute guests spread at random, with no segregation. One part sums the energies on the 6 atomic planes of Cu nearest the fault, and is uncertain by about 0.9, from the reference alone. The other is from the fault's own stress, as each per cent changes the lattice by +0.105%, taken as alike along all axes.", "r2SCAN": 2.0, "its_parts": {"from_the_sites": 1.1, "from_the_lattice": 0.9}}, "relaxation_volume_at_the_reference_from_the_cell's_pressure_r2SCAN_ang3": 3.6, "clean_fault_r2SCAN": {"energy_mJ_per_m2": 187, "expansion_along_the_normal_ang": 0.06, "volume_for_each_site_ang3": 11.46}, "perfect_crystal_r2SCAN": {"space_group": "Fm-3m (225)", "unstrained_cell_to_which_the_indices_refer": {"a_ang": 3.576, "b_ang": 3.576, "c_ang": 3.576, "alpha": 90.0, "beta": 90.0, "gamma": 90.0}, "bulk_modulus_at_fixed_shape_and_sites_GPa": 162}, "structures_r2SCAN": {"about": "The atoms are those nearest the guest, in Å from it, with z along the fault's normal.", "cell_ang": [[7.585, -4.379, 0.0], [0.0, 8.759, 0.0], [-0.594, -0.343, 22.775]], "at_a_height_of_-1.06_ang": ["Os 0.000 0.000 0.000", "Cu -0.619 1.138 2.145", "Cu 0.676 -1.105 2.145", "Cu 1.275 -2.205 -0.019", "Cu -1.273 2.207 -0.019", "Cu 1.272 2.218 -0.048", "Cu 2.557 -0.007 -0.048", "Cu -1.292 -2.217 -0.042", "Cu -2.566 -0.010 -0.042", "Cu -0.004 1.467 -2.116", "Cu 1.268 -0.737 -2.116", "Cu -1.276 -0.736 -2.113", "Cu -1.841 -1.063 2.073", "Cu 1.908 1.102 2.065", "Cu -0.004 -2.921 -2.103", "Cu -2.531 1.457 -2.103", "Cu 2.525 1.458 -2.113", "Cu -0.592 -3.268 2.094", "Cu -3.126 1.121 2.094", "Cu 3.193 -1.079 2.093", "Cu 0.662 3.305 2.093", "Cu -0.600 -0.346 4.173", "Cu -1.872 3.321 2.099", "Cu 1.940 -3.282 2.099", "Cu 3.777 2.181 -0.040", "Cu -0.003 -4.374 -0.034", "Cu -3.790 2.184 -0.034", "Cu -1.266 3.651 -2.103", "Cu 2.529 -2.921 -2.103", "Cu 3.796 -0.738 -2.110"], "at_the_reference": ["Os 0.000 0.000 0.000", "Cu 1.277 2.212 0.000", "Cu 2.554 0.000 0.000", "Cu -1.277 -2.212 0.000", "Cu 1.277 -2.212 0.000", "Cu -2.554 0.000 0.000", "Cu -1.277 2.212 0.000", "Cu -1.277 -0.737 -2.090", "Cu -1.277 0.738 2.090", "Cu 0.000 1.475 -2.090", "Cu 0.000 -1.475 2.090", "Cu 1.277 -0.738 -2.090", "Cu 1.277 0.737 2.090", "Cu -2.530 -1.461 2.072", "Cu 2.530 1.461 -2.072", "Cu 2.530 -1.460 2.073", "Cu 0.000 -2.921 -2.073", "Cu 0.000 2.921 2.073", "Cu -2.530 1.460 -2.073", "Cu 3.793 2.190 0.000", "Cu 0.000 4.379 0.000", "Cu 3.793 -2.190 0.000", "Cu 3.799 -0.732 -2.072", "Cu -2.534 2.923 2.072", "Cu -1.265 3.656 -2.072", "Cu -1.265 -3.656 2.072", "Cu 1.265 3.656 -2.072", "Cu 1.265 -3.656 2.072", "Cu 2.534 -2.923 -2.072", "Cu -3.799 0.732 2.072"]}, "run_times": ["r²SCAN relaxation of the perfect crystal, in the DFT code (1 atoms): 12 s on 8 vCPUs (AMD EPYC).", "r²SCAN single points of the perfect crystal, in the DFT code (11 atoms): 170 s on 8 vCPUs (AMD EPYC).", "r²SCAN relaxations and single points along a slip, in the DFT code, 2 runs (11 atoms): 108 to 1,056 s each on 16 vCPUs (AMD EPYC).", "a search of a guest's sites and forms on the learned potential PET-MAD (132 atoms): 64 s on 16 vCPUs (AMD EPYC).", "r²SCAN runs of the wide cell without a guest, in the DFT code, 2 runs (132 atoms): 82 to 477 s each on 16 vCPUs (AMD EPYC).", "r²SCAN relaxation and single point of a guest at one site, in the DFT code, 5 runs (132 atoms): 1,139 to 1,635 s each on 16 vCPUs (AMD EPYC).", "PBEsol search for the perfect crystal's volume, in the DFT code (1 atoms): 4 s on 8 vCPUs (AMD EPYC).", "PBEsol single points on r²SCAN's structures, in the DFT code, 4 runs (132 atoms): 330 to 558 s each on 16 vCPUs (AMD EPYC).", "RPBE search for the perfect crystal's volume, in the DFT code (1 atoms): 6 s on 8 vCPUs (AMD EPYC).", "RPBE single points on r²SCAN's structures, in the DFT code, 4 runs (132 atoms): 329 to 723 s each on 16 vCPUs (AMD EPYC)."]}